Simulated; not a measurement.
{"material": "amorphous Ge₂₃Ga₁₄S₆₃", "family": "chalcogenide glasses", "design": {"Ge": 23, "As": 0, "Sb": 0, "Si": 0, "Ga": 14, "chalcogens": {"S": 100}}, "nominal_atomic_percent": {"Ge": 23, "Ga": 14, "S": 63.0}, "method": "One small cell of this glass, which a learned potential quenched from the melt. r²SCAN-D3 in the DFT code relaxed the atoms without spin, in a cell whose volume the potential had set, and HSE06 was run on the result. A gap lies between a cell's highest filled and lowest empty levels at Γ. The gap without tail states leaves about four orbitals per hundred atoms out of each band. The formation energy is from the elements' crystals, with no correction. The quench is many orders of magnitude faster than any real melt's, and the glass has no hydrogen or pores, so a deposited film may be denser or lighter. This composition may crystallise or unmix when it is really melted. In tests r²SCAN-D3 lowered the potential's resting cells by 20 to 75 meV/atom, so the potential's structures are approximate.", "check_against_measurements": "None of these values has been checked against measurements.", "atoms_in_the_cell": {"Ga": 12, "Ge": 19, "S": 52}, "shows_crystalline_order": false, "formation_energy_ev_per_atom": -0.41, "r2scan_gap_ev": 0.798, "r2scan_gap_without_tail_states_ev": 2.065, "hse06_gap_ev": 1.282, "hse06_gap_without_tail_states_ev": 2.731, "relaxation": {"converged": true, "steps": 13, "energy_change_ev": -1.951, "largest_force_left_ev_per_angstrom": 0.03}, "structure_from_the_learned_potential": {"cubic_cell_side_angstrom": 12.903, "positions_angstrom": {"Ga": [[8.267, 4.702, 2.987], [0.166, 4.47, 12.312], [4.664, 10.226, 1.069], [11.672, 5.546, 2.887], [12.54, 1.494, 1.485], [3.871, 10.391, 10.746], [7.539, 8.465, 2.702], [0.158, 9.134, 3.71], [2.318, 3.554, 2.471], [2.841, 0.039, 9.23], [9.785, 6.199, 0.055], [9.866, 0.999, 6.391]], "Ge": [[2.403, 6.563, 3.478], [11.179, 7.28, 10.255], [8.065, 9.89, 12.629], [11.06, 11.62, 12.827], [3.07, 5.753, 10.816], [0.145, 10.59, 9.836], [4.137, 0.658, 2.632], [5.341, 7.442, 9.672], [2.683, 5.981, 6.979], [10.123, 7.261, 5.002], [10.079, 3.851, 9.916], [8.455, 6.328, 9.08], [6.092, 0.456, 11.489], [12.711, 0.397, 7.795], [4.274, 3.075, 8.571], [12.144, 7.467, 6.867], [6.498, 2.347, 2.683], [12.253, 12.586, 4.451], [7.584, 1.594, 8.825]], "S": [[5.811, 9.588, 9.793], [11.226, 7.801, 2.989], [1.827, 8.366, 2.382], [8.487, 2.703, 1.849], [5.151, 6.2, 11.52], [12.257, 3.986, 10.24], [6.305, 3.313, 9.532], [10.286, 12.003, 5.317], [4.089, 1.06, 7.675], [5.287, 8.669, 2.592], [3.799, 12.696, 11.317], [3.433, 7.301, 5.341], [8.587, 5.181, 11.16], [6.85, 12.508, 9.443], [9.483, 1.717, 10.04], [0.975, 12.568, 6.032], [0.494, 9.091, 5.936], [1.335, 2.701, 0.531], [2.717, 1.824, 3.867], [6.388, 11.507, 0.117], [11.458, 11.647, 8.685], [4.02, 4.231, 6.671], [3.293, 9.185, 12.48], [0.78, 4.944, 3.807], [6.516, 6.521, 8.025], [12.744, 11.223, 2.791], [6.097, 0.391, 3.687], [11.21, 4.539, 0.884], [0.932, 1.174, 9.502], [2.778, 3.643, 10.166], [0.54, 5.514, 7.157], [10.072, 4.911, 4.446], [4.902, 2.146, 1.092], [7.772, 1.708, 6.632], [2.275, 10.693, 8.929], [12.01, 1.741, 3.608], [9.437, 11.252, 11.349], [11.066, 7.931, 12.415], [3.708, 5.315, 2.201], [8.02, 8.002, 4.909], [11.561, 2.187, 7.148], [3.155, 11.728, 2.011], [0.019, 8.409, 9.291], [11.039, 0.966, 12.876], [8.862, 10.099, 1.863], [9.339, 8.326, 9.305], [7.996, 6.418, 1.471], [6.345, 4.096, 4.043], [3.132, 7.194, 8.978], [9.633, 4.825, 7.938], [0.207, 10.896, 12.018], [1.475, 6.329, 12.234]]}}, "structure_relaxed_by_dft": {"cubic_cell_side_angstrom": 12.903, "positions_angstrom": {"Ga": [[8.327, 4.803, 3.082], [0.036, 4.421, 12.393], [4.862, 10.282, 1.194], [11.901, 5.631, 3.025], [12.669, 1.533, 1.53], [3.962, 10.348, 10.898], [7.811, 8.779, 2.907], [0.309, 9.292, 3.737], [3.001, 3.436, 2.138], [2.817, 12.843, 9.258], [9.754, 6.397, 0.215], [9.683, 0.955, 6.395]], "Ge": [[2.425, 6.54, 3.334], [11.067, 7.049, 10.336], [8.224, 9.759, 12.734], [11.243, 11.804, 12.06], [2.931, 5.566, 10.668], [0.188, 10.486, 9.505], [4.264, 0.648, 2.694], [5.184, 7.408, 9.536], [2.564, 5.96, 6.854], [10.269, 7.316, 5.118], [9.883, 3.776, 10.14], [8.352, 6.31, 9.153], [6.118, 0.377, 11.545], [12.672, 0.384, 7.719], [4.075, 2.939, 8.445], [12.285, 7.68, 6.816], [6.602, 2.51, 2.814], [12.176, 12.681, 4.429], [7.354, 1.506, 8.846]], "S": [[5.625, 9.531, 9.534], [11.375, 7.872, 3.206], [1.782, 8.369, 2.33], [8.56, 2.875, 1.889], [4.955, 6.153, 11.38], [12.005, 3.475, 10.583], [5.994, 3.157, 9.552], [10.133, 12.125, 5.131], [3.886, 0.939, 7.569], [5.593, 8.975, 2.895], [3.762, 12.596, 11.305], [3.369, 7.268, 5.285], [8.518, 5.227, 11.313], [6.775, 12.394, 9.42], [9.1, 1.721, 10.243], [0.95, 12.751, 5.924], [0.519, 9.347, 5.978], [1.356, 2.706, 0.455], [2.817, 1.934, 3.782], [6.536, 11.486, 0.171], [11.489, 11.465, 8.35], [3.86, 4.208, 6.608], [3.524, 9.121, 12.631], [0.964, 4.883, 3.726], [6.434, 6.338, 8.058], [12.735, 11.308, 2.811], [6.258, 0.484, 3.663], [11.227, 4.706, 1.027], [0.822, 0.928, 9.552], [2.498, 3.528, 9.958], [0.358, 5.634, 7.065], [10.203, 5.058, 4.548], [4.933, 2.302, 1.168], [7.633, 1.663, 6.658], [2.351, 10.569, 8.895], [12.111, 1.877, 3.616], [9.483, 11.108, 11.158], [11.039, 8.043, 12.424], [3.833, 5.504, 1.999], [8.327, 8.259, 5.158], [11.348, 2.098, 7.261], [3.29, 11.778, 2.002], [12.717, 8.27, 9.108], [10.941, 0.598, 0.434], [9.172, 10.197, 1.891], [9.241, 8.25, 9.333], [8.075, 6.604, 1.703], [6.455, 4.228, 4.191], [2.975, 7.094, 8.876], [9.536, 4.72, 8.136], [0.282, 10.852, 11.748], [1.328, 6.232, 12.014]]}}, "run_times": ["a learned potential's quench at 0.5 K/ps in LAMMPS, 4 melts to a run, 4 runs (400 atoms): 6,430 to 8,689 s each on 4 vCPUs (AMD EPYC).", "a learned potential's quench of 6 small cells in LAMMPS (83 atoms): 437 s on 4 vCPUs (AMD EPYC).", "r²SCAN-D3 relaxation, 6 runs (77 to 83 atoms): 106 to 295 s each on 16 vCPUs (Intel Xeon).", "r²SCAN-D3 single point, 6 runs (77 to 83 atoms): 9 to 19 s each on 16 vCPUs (Intel Xeon).", "HSE06 single point, 6 runs (77 to 83 atoms): 16 to 39 s each on 16 vCPUs (Intel Xeon)."]}